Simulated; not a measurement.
{"series": "Ordered monolayers: R–COOH → RCOO* + ½ H₂; bare Mo(110); 4.09 molecules per nm²", "what_changes": "the tail", "about": "These values are gathered from the members' own records, and the series may have further members that aren't given here. A pair of members is compared in the methods that have both. The methods disagree on it if two put it in opposite orders, each by more than any stated margin, and it's otherwise too close to tell if one is within that margin. Signs are counted likewise. A percentage is null where the mean size is within the margin. Agreement between methods doesn't show that they're right.", "quantities": [{"quantity": "the energy of the equation, per molecule, in eV", "methods_and_checks": ["Plane-wave PAW DFT in VASP 6.6.1, at 0 K with no vibrations. rev-vdW-DF2 relaxed the structures, and r²SCAN+rVV10, optB88-vdW and BEEF-vdW are single points on those. These calculations missed our marks against measured monolayers, as their changes of work function are off by 69 to 87%, mostly too negative, and their energies are unchecked. A second, harder search of 55 random layers found a packing over 0.1 eV lower for 3 of them, by up to 0.3 eV (16%). It moved their changes of work function, which depend strongly on the packing, by about 0.14 eV (12%) on average, and by up to 1.6 eV."], "members": [{"member": "R = ethyl", "note": "A carboxylate has bent over, and binds through its carbon too, with two single C–O bonds. Its dipole is unlike the upright form's.", "rev-vdW-DF2": -2.39, "r²SCAN+rVV10": -2.51, "optB88-vdW": -2.47, "BEEF-vdW": -1.83}, {"member": "R = butyl", "note": "A carboxylate has bent over, and binds through its carbon too, with two single C–O bonds. Its dipole is unlike the upright form's.", "rev-vdW-DF2": -2.57, "r²SCAN+rVV10": -2.7, "optB88-vdW": -2.72, "BEEF-vdW": -1.93}, {"member": "R = phenyl", "note": "This layer is overcrowded: in rev-vdW-DF2 that of 3.58 per nm², at -3.18 eV a molecule, is lower even per area. A carboxylate has bent over, and binds through its carbon too, with two single C–O bonds. Its dipole is unlike the upright form's.", "rev-vdW-DF2": -2.58, "r²SCAN+rVV10": -2.75, "optB88-vdW": -2.73, "BEEF-vdW": -1.92}, {"member": "R = benzyl", "note": "A carboxylate has bent over, and binds through its carbon too, with two single C–O bonds. Its dipole is unlike the upright form's.", "rev-vdW-DF2": -2.7, "r²SCAN+rVV10": -2.85, "optB88-vdW": -2.87, "BEEF-vdW": -2.09}, {"member": "R = octyl", "note": "A carboxylate has bent over, and binds through its carbon too, with two single C–O bonds. Its dipole is unlike the upright form's.", "rev-vdW-DF2": -2.91, "r²SCAN+rVV10": -3.06, "optB88-vdW": -3.2, "BEEF-vdW": -2.18}, {"member": "R = 11-aminoundecyl", "note": "A carboxylate has bent over, and binds through its carbon too, with two single C–O bonds. Its dipole is unlike the upright form's.", "rev-vdW-DF2": -3.25, "r²SCAN+rVV10": -3.41, "optB88-vdW": -3.67, "BEEF-vdW": -2.41}, {"member": "R = 11-hydroxyundecyl", "note": "A carboxylate has bent over, and binds through its carbon too, with two single C–O bonds. Its dipole is unlike the upright form's.", "rev-vdW-DF2": -3.24, "r²SCAN+rVV10": -3.41, "optB88-vdW": -3.66, "BEEF-vdW": -2.41}, {"member": "R = undec-10-enyl", "note": "A carboxylate has bent over, and binds through its carbon too, with two single C–O bonds. Its dipole is unlike the upright form's.", "rev-vdW-DF2": -3.12, "r²SCAN+rVV10": -3.28, "optB88-vdW": -3.5, "BEEF-vdW": -2.34}, {"member": "R = undecyl", "note": "A carboxylate has bent over, and binds through its carbon too, with two single C–O bonds. Its dipole is unlike the upright form's.", "rev-vdW-DF2": -3.15, "r²SCAN+rVV10": -3.3, "optB88-vdW": -3.55, "BEEF-vdW": -2.35}, {"member": "R = 12,12,12-trifluorododecyl", "note": "A carboxylate has bent over, and binds through its carbon too, with two single C–O bonds. Its dipole is unlike the upright form's.", "rev-vdW-DF2": -3.32, "r²SCAN+rVV10": -3.48, "optB88-vdW": -3.79, "BEEF-vdW": -2.54}, {"member": "R = biphenyl-4-yl", "note": "A carboxylate has bent over, and binds through its carbon too, with two single C–O bonds. Its dipole is unlike the upright form's.", "rev-vdW-DF2": -2.89, "r²SCAN+rVV10": -3.08, "optB88-vdW": -3.18, "BEEF-vdW": -2.13}, {"member": "R = dodecyl", "note": "A carboxylate has bent over, and binds through its carbon too, with two single C–O bonds. Its dipole is unlike the upright form's.", "rev-vdW-DF2": -3.25, "r²SCAN+rVV10": -3.41, "optB88-vdW": -3.68, "BEEF-vdW": -2.39}, {"member": "R = octadecyl", "note": "A carboxylate has bent over, and binds through its carbon too, with two single C–O bonds. Its dipole is unlike the upright form's.", "rev-vdW-DF2": -3.79, "r²SCAN+rVV10": -3.96, "optB88-vdW": -4.45, "BEEF-vdW": -2.79}], "agreement": {"margin": 0.1, "all methods": {"on_each_member's_sign": {"agree": 13, "disagree": 0}, "on_each_pair's_order": {"agree": 58, "disagree": 0, "too_close_to_tell": 20}}, "r²SCAN+rVV10 against rev-vdW-DF2": {"on_each_member's_sign": {"agree": 13, "disagree": 0}, "on_each_pair's_order": {"agree": 65, "disagree": 0, "too_close_to_tell": 13}, "mean_difference": -0.157, "mean_absolute_difference_as_percent_of_the_mean_size": 5.2, "mean_absolute_difference_in_changes_between_members_as_percent_of_their_mean_size": 4.5}, "optB88-vdW against rev-vdW-DF2": {"on_each_member's_sign": {"agree": 13, "disagree": 0}, "on_each_pair's_order": {"agree": 66, "disagree": 0, "too_close_to_tell": 12}, "mean_difference": -0.332, "mean_absolute_difference_as_percent_of_the_mean_size": 11.0, "mean_absolute_difference_in_changes_between_members_as_percent_of_their_mean_size": 42.0}, "BEEF-vdW against rev-vdW-DF2": {"on_each_member's_sign": {"agree": 13, "disagree": 0}, "on_each_pair's_order": {"agree": 59, "disagree": 0, "too_close_to_tell": 19}, "mean_difference": 0.758, "mean_absolute_difference_as_percent_of_the_mean_size": 25.2, "mean_absolute_difference_in_changes_between_members_as_percent_of_their_mean_size": 30.8}}}, {"quantity": "the change of work function, in eV", "methods_and_checks": ["Plane-wave PAW DFT in VASP 6.6.1, at 0 K with no vibrations. rev-vdW-DF2 relaxed the structures, and r²SCAN+rVV10, optB88-vdW and BEEF-vdW are single points on those. These calculations missed our marks against measured monolayers, as their changes of work function are off by 69 to 87%, mostly too negative, and their energies are unchecked. A second, harder search of 55 random layers found a packing over 0.1 eV lower for 3 of them, by up to 0.3 eV (16%). It moved their changes of work function, which depend strongly on the packing, by about 0.14 eV (12%) on average, and by up to 1.6 eV."], "members": [{"member": "R = ethyl", "note": "A carboxylate has bent over, and binds through its carbon too, with two single C–O bonds. Its dipole is unlike the upright form's.", "rev-vdW-DF2": -0.89, "r²SCAN+rVV10": -0.94, "optB88-vdW": -0.83, "BEEF-vdW": -0.7}, {"member": "R = butyl", "note": "A carboxylate has bent over, and binds through its carbon too, with two single C–O bonds. Its dipole is unlike the upright form's.", "rev-vdW-DF2": -0.8, "r²SCAN+rVV10": -0.84, "optB88-vdW": -0.74, "BEEF-vdW": -0.63}, {"member": "R = phenyl", "note": "This layer is overcrowded: in rev-vdW-DF2 that of 3.58 per nm², at -3.18 eV a molecule, is lower even per area. A carboxylate has bent over, and binds through its carbon too, with two single C–O bonds. Its dipole is unlike the upright form's.", "rev-vdW-DF2": -0.91, "r²SCAN+rVV10": -0.95, "optB88-vdW": -0.85, "BEEF-vdW": -0.75}, {"member": "R = benzyl", "note": "A carboxylate has bent over, and binds through its carbon too, with two single C–O bonds. Its dipole is unlike the upright form's.", "rev-vdW-DF2": -0.71, "r²SCAN+rVV10": -0.73, "optB88-vdW": -0.65, "BEEF-vdW": -0.53}, {"member": "R = octyl", "note": "A carboxylate has bent over, and binds through its carbon too, with two single C–O bonds. Its dipole is unlike the upright form's.", "rev-vdW-DF2": -0.81, "r²SCAN+rVV10": -0.85, "optB88-vdW": -0.74, "BEEF-vdW": -0.64}, {"member": "R = 11-aminoundecyl", "note": "A carboxylate has bent over, and binds through its carbon too, with two single C–O bonds. Its dipole is unlike the upright form's.", "rev-vdW-DF2": -1.79, "r²SCAN+rVV10": -1.84, "optB88-vdW": -1.72, "BEEF-vdW": -1.59}, {"member": "R = 11-hydroxyundecyl", "note": "A carboxylate has bent over, and binds through its carbon too, with two single C–O bonds. Its dipole is unlike the upright form's.", "rev-vdW-DF2": -1.32, "r²SCAN+rVV10": -1.37, "optB88-vdW": -1.25, "BEEF-vdW": -1.13}, {"member": "R = undec-10-enyl", "note": "A carboxylate has bent over, and binds through its carbon too, with two single C–O bonds. Its dipole is unlike the upright form's.", "rev-vdW-DF2": -0.53, "r²SCAN+rVV10": -0.56, "optB88-vdW": -0.47, "BEEF-vdW": -0.36}, {"member": "R = undecyl", "note": "A carboxylate has bent over, and binds through its carbon too, with two single C–O bonds. Its dipole is unlike the upright form's.", "rev-vdW-DF2": -0.75, "r²SCAN+rVV10": -0.79, "optB88-vdW": -0.69, "BEEF-vdW": -0.59}, {"member": "R = 12,12,12-trifluorododecyl", "note": "A carboxylate has bent over, and binds through its carbon too, with two single C–O bonds. Its dipole is unlike the upright form's.", "rev-vdW-DF2": 0.38, "r²SCAN+rVV10": 0.33, "optB88-vdW": 0.45, "BEEF-vdW": 0.56}, {"member": "R = biphenyl-4-yl", "note": "A carboxylate has bent over, and binds through its carbon too, with two single C–O bonds. Its dipole is unlike the upright form's.", "rev-vdW-DF2": -0.94, "r²SCAN+rVV10": -0.98, "optB88-vdW": -0.88, "BEEF-vdW": -0.77}, {"member": "R = dodecyl", "note": "A carboxylate has bent over, and binds through its carbon too, with two single C–O bonds. Its dipole is unlike the upright form's.", "rev-vdW-DF2": -0.82, "r²SCAN+rVV10": -0.86, "optB88-vdW": -0.76, "BEEF-vdW": -0.65}, {"member": "R = octadecyl", "note": "A carboxylate has bent over, and binds through its carbon too, with two single C–O bonds. Its dipole is unlike the upright form's.", "rev-vdW-DF2": -0.89, "r²SCAN+rVV10": -0.95, "optB88-vdW": -0.83, "BEEF-vdW": -0.72}], "agreement": {"margin": 0.3, "all methods": {"on_each_member's_sign": {"agree": 13, "disagree": 0}, "on_each_pair's_order": {"agree": 37, "disagree": 0, "too_close_to_tell": 41}}, "r²SCAN+rVV10 against rev-vdW-DF2": {"on_each_member's_sign": {"agree": 13, "disagree": 0}, "on_each_pair's_order": {"agree": 37, "disagree": 0, "too_close_to_tell": 41}, "mean_difference": -0.0423, "mean_absolute_difference_as_percent_of_the_mean_size": 4.8, "mean_absolute_difference_in_changes_between_members_as_percent_of_their_mean_size": 2.3}, "optB88-vdW against rev-vdW-DF2": {"on_each_member's_sign": {"agree": 13, "disagree": 0}, "on_each_pair's_order": {"agree": 37, "disagree": 0, "too_close_to_tell": 41}, "mean_difference": 0.0631, "mean_absolute_difference_as_percent_of_the_mean_size": 7.1, "mean_absolute_difference_in_changes_between_members_as_percent_of_their_mean_size": 1.0}, "BEEF-vdW against rev-vdW-DF2": {"on_each_member's_sign": {"agree": 13, "disagree": 0}, "on_each_pair's_order": {"agree": 37, "disagree": 0, "too_close_to_tell": 41}, "mean_difference": 0.175, "mean_absolute_difference_as_percent_of_the_mean_size": 19.8, "mean_absolute_difference_in_changes_between_members_as_percent_of_their_mean_size": 2.8}}}]}